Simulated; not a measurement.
{"material": "I4₁/amd ZrSiO₄(110) on Cmce Ba₅Sb₄(001)", "family": "junctions of semiconductors and insulators", "design": {"substrate": "Ba5Sb4", "film": "ZrSiO4", "fit": 1}, "method": "One abrupt interface between two stoichiometric slabs in vacuum, at 0 K, with the film strained to the substrate. Indices are on the axes of each space group's standard setting. Each crystal was relaxed beforehand in r²SCAN+rVV10 in VASP. The learned potential PET-MAD ranked its faces and endings, and with D3 chose the arrangement, and but for magnetic metals and some other magnets set the film's thinning and inner displacements and each slab's far face, which DFT holds as they are. r²SCAN+rVV10 in our DFT code (PAW, 480 eV, dipole correction) relaxed up to 6 Å on each side of the interface, and the same atoms of each slab alone, for up to three pairs of endings. The values are those of the pair with the highest work of separation less the cost of its two cuts, which is the potential's less what the bare slabs gain in DFT. Band edges are those of the unstrained bulk crystals in HSE06, plus any spin–orbit shift from r²SCAN in VASP, lined up by the atoms' potentials in each slab's middle, and followed to the interface along any field there.", "check_against_measurements": {"summary": "The valence offsets were compared with published measurements on 103 pairs, whatever face was measured, and the conduction offsets on 40, many of them derived from measured gaps. They were 0.91 and 0.93 eV off (root mean square). Half of the valence offsets were within 0.38 eV, but 19 missed by over 1 eV, and the worst by 3.9 eV. Sorted afterwards, those with a face that is said to be made neutral by a partly filled plane, or with a warning of a field, did no better than predicting no change, and those with a gap of over 6 eV were about 1.2 eV off. The work and the dipole are unchecked. About a fifth of the library was added after this comparison: most of its magnets, ordered alloys and semimetals, every crystal of over 24 atoms, and those with Pr, Nd or a noble gas.", "properties": {"valence offset": {"bar": "missed, with a mean error in a change of 0.92 eV, against a bar of 0.35 and 1.76 for predicting no change", "least_change_taken_as_resolved": "0.95 eV"}, "conduction offset": {"bar": "missed, with a mean error in a change of 0.70 eV, against a bar of 0.35 and 1.42 for predicting no change", "least_change_taken_as_resolved": "0.95 eV"}}}, "known_limit": "Our DFT code often warns that a k-mesh, which is shifted off Γ, lacks the crystal's symmetry. For 107 bulk crystals with that warning, the HSE06 gaps were within 0.1 eV of VASP's. Its effect on the slabs is untested.", "warnings": ["Nothing tests how far the two crystals would react in time, or whether this interface could be grown. Other faces, endings or oxygen contents can give very different values."], "substrate": {"formula": "Ba5Sb4", "space_group": "Cmce", "lattice_lengths_A": [17.812, 9.064, 9.107], "face": "(001)", "cells_in_the_ending": 1, "outer_planes_before_relaxing": "Ba₂, Sb at 0.5 Å, BaSb₂ at 1.5 Å, Sb at 2.5 Å", "on_the_relaxed_bare_face": "each element's outermost atom lies at a depth of 0.0 Å for Ba and 0.5 Å for Sb", "hse06_gap_eV": 0.71, "r2scan_rvv10_gap_without_spin_orbit_coupling_eV": 0.46, "spin_orbit_coupling_included": true, "bare_ionisation_energy_eV": 2.47, "bare_electron_affinity_eV": 1.76}, "film": {"formula": "ZrSiO4", "space_group": "I4_1/amd", "lattice_lengths_A": [6.605, 6.605, 5.99], "face": "(110)", "cells_in_the_ending": 1, "outer_planes_before_relaxing": "O₂, ZrSi at 0.9 Å, O₂ at 1.7 Å, O₂ at 2.3 Å", "on_the_relaxed_bare_face": "each element's outermost atom lies at a depth of 0.0 Å for O, 0.8 Å for Si and 1.0 Å for Zr", "note": "The lattice lengths are the unstrained crystal's, and the bare levels the strained film's.", "hse06_gap_eV": 6.49, "r2scan_rvv10_gap_without_spin_orbit_coupling_eV": 5.27, "spin_orbit_coupling_included": true, "bare_ionisation_energy_eV": 9.27, "bare_electron_affinity_eV": 2.78}, "fit": "3 cells of ZrSiO₄(110) on 1 of Ba₅Sb₄(001), with [1-10] along [010], in 80.7 Å² and 189 atoms; the film is strained by −0.9% and −3.0% in the plane and +2.5% along its normal", "values": {"valence_offset_eV": -5.38, "conduction_offset_eV": 0.4, "work_of_separation_J_per_m2": 0.77, "shortest_distance_across_A": 2.61, "interface_dipole_eV": 1.43, "alignment": "straddling (type I), with the lower conduction edge in Ba₅Sb₄ and the higher valence edge in Ba₅Sb₄"}, "standard_errors": {}, "definitions": {"valence_offset_eV": "The film's valence edge less the substrate's.", "conduction_offset_eV": "The film's conduction edge less the substrate's.", "work_of_separation_J_per_m2": "The energy to part the interface into two relaxed slabs, with the film still strained.", "shortest_distance_across_A": "The shortest distance between an atom of the substrate and one of the film.", "interface_dipole_eV": "How far joining raises the film's levels against the substrate's, from where a common vacuum level puts them."}, "search": ["the learned potential PET-MAD, with D3's dispersion, relaxed 32 placings, and has a work of separation of 0.91 J/m² for this one", "Ba₅Sb₄ ends, before relaxing and in one cell of its face, in Ba₂, Sb at 0.5 Å, BaSb₂ at 1.5 Å, Sb at 2.5 Å", "ZrSiO₄ ends, before relaxing and in one cell of its face, in O₂, ZrSi at 0.9 Å, O₂ at 1.7 Å, O₂ at 2.3 Å"], "other_endings": [], "bonding": "shortest distance across 2.61 Å (O–Ba, the film's atom first); contacts within 1.17 times their covalent radii and 0.7 Å of both atoms' shortest: O–Ba 6.2 per nm² at 2.61–2.70 Å, Zr–Sb 1.2 per nm² at 3.32 Å", "structure": {"cell_A": [[9.064, 0.0, 0.0], [-4.532, 8.906, 0.0], [0.0, 0.0, 56.0]], "symbols": "Ba Ba Sb Ba Sb Sb Sb Ba Ba Ba Ba Sb Ba Sb Sb Sb Ba Ba Ba Ba Sb Ba Sb Sb Sb Ba Ba Ba Ba Sb Ba Sb Sb Sb Ba Ba Ba Ba Sb Ba Sb Sb Sb Ba Ba O O Zr Si O O O O Zr Si O O O O Zr Si O O O O Zr Si O O O O Zr Si O O O O Zr Si O O O O Zr Si O O O O Zr Si O O O O Zr Si O O O O Zr Si O O O O Zr Si O O O O Zr Si O O O O Zr Si O O O O Zr Si O O O O Zr Si O O O O Zr Si O O O O Zr Si O O O O Zr Si O O O O Zr Si O O O O Zr Si O O O O Zr Si O O O O Zr Si O O O O Zr Si O O O O Zr Si O O", "substrate_atoms": 45, "positions_from_the_learned_potential_A": [[1.31, 6.17, 7.28], [5.84, 2.75, 7.29], [3.6, 0.01, 7.67], [0.12, 0.01, 8.53], [-0.19, 3.47, 8.55], [4.34, 5.45, 8.54], [5.65, 0.0, 9.7], [2.87, 2.6, 10.13], [-1.65, 6.31, 10.12], [7.5, 2.56, 11.65], [2.97, 6.34, 11.64], [1.02, 0.0, 12.09], [4.53, 0.0, 13.12], [-0.0, 5.37, 13.12], [4.53, 3.54, 13.12], [8.04, 0.0, 14.15], [-2.99, 6.3, 14.63], [1.54, 2.6, 14.63], [1.54, 6.3, 16.16], [6.07, 2.6, 16.16], [3.51, 0.0, 16.64], [0.0, 0.0, 17.67], [0.0, 3.54, 17.67], [4.53, 5.37, 17.67], [5.56, 0.0, 18.7], [2.99, 2.6, 19.18], [-1.54, 6.3, 19.18], [7.52, 2.6, 20.71], [2.99, 6.3, 20.71], [1.02, 0.0, 21.19], [4.53, 0.0, 22.22], [-0.0, 5.37, 22.22], [4.53, 3.54, 22.22], [8.04, 0.0, 23.25], [-2.97, 6.39, 23.76], [1.56, 2.52, 23.74], [1.69, 6.3, 25.25], [6.25, 2.6, 25.21], [3.5, 0.02, 25.65], [4.42, 8.86, 27.34], [0.21, 3.35, 26.73], [4.7, 5.53, 26.72], [0.86, 8.81, 27.81], [3.34, 2.71, 27.95], [-1.23, 5.98, 28.02], [7.34, 1.13, 48.72], [4.03, 0.75, 48.72], [3.42, 2.43, 47.67], [-1.11, 8.36, 47.92], [-0.16, 1.45, 46.95], [2.47, 0.43, 46.95], [4.81, 7.94, 46.21], [2.03, 2.85, 46.21], [1.15, 0.94, 45.38], [5.69, 0.94, 45.35], [-2.54, 7.95, 44.49], [0.31, 2.85, 44.49], [2.58, 1.36, 43.86], [8.79, 0.52, 43.86], [-1.11, 8.36, 42.98], [3.42, 2.43, 42.98], [4.25, 1.36, 42.09], [7.12, 0.52, 42.1], [0.32, 2.01, 41.46], [-2.55, 8.78, 41.47], [5.69, 0.94, 40.58], [1.15, 0.94, 40.58], [1.99, 2.01, 39.7], [-4.22, 8.78, 39.7], [7.11, 1.36, 39.07], [4.26, 0.52, 39.07], [3.42, 8.36, 38.19], [-1.11, 8.36, 38.19], [-0.28, 1.36, 37.3], [2.58, 0.52, 37.31], [4.85, 7.95, 36.67], [1.99, 2.84, 36.68], [1.15, 0.94, 35.79], [5.69, 0.94, 35.79], [-2.53, 7.94, 34.88], [0.33, 2.86, 34.86], [2.61, 1.35, 34.24], [-0.26, 0.54, 34.21], [-1.09, 8.37, 33.4], [3.44, 2.41, 33.37], [4.27, 1.36, 32.44], [7.01, 0.54, 32.55], [0.17, 1.94, 31.7], [-2.53, 8.84, 31.88], [-3.41, 6.9, 31.16], [1.2, 0.95, 30.87], [1.96, 2.19, 30.13], [-3.86, 8.61, 29.93], [2.81, 4.1, 48.72], [-0.51, 3.72, 48.72], [-1.11, 5.4, 47.67], [-1.11, 2.43, 47.92], [4.37, 4.42, 46.95], [7.0, 3.4, 46.95], [4.81, 2.0, 46.21], [-2.5, 5.82, 46.21], [5.69, 3.91, 45.38], [1.15, 3.91, 45.35], [6.53, 2.01, 44.49], [4.84, 5.81, 44.49], [-1.95, 4.33, 43.86], [4.26, 3.49, 43.86], [-1.11, 2.43, 42.98], [-1.11, 5.4, 42.98], [-0.28, 4.33, 42.09], [2.58, 3.49, 42.1], [4.85, 4.98, 41.46], [6.52, 2.84, 41.47], [1.15, 3.91, 40.58], [5.69, 3.91, 40.58], [6.52, 4.98, 39.7], [4.85, 2.84, 39.7], [2.58, 4.33, 39.07], [-0.28, 3.49, 39.07], [3.42, 2.43, 38.19], [-1.11, 2.43, 38.19], [4.25, 4.33, 37.3], [7.12, 3.49, 37.31], [4.85, 2.01, 36.67], [-2.55, 5.81, 36.68], [5.69, 3.91, 35.79], [1.15, 3.91, 35.79], [6.52, 2.0, 34.89], [4.86, 5.83, 34.87], [-1.96, 4.33, 34.24], [4.29, 3.49, 34.21], [-1.14, 2.41, 33.39], [-1.12, 5.4, 33.4], [-0.3, 4.33, 32.48], [2.54, 3.47, 32.53], [4.73, 4.96, 31.79], [6.6, 2.9, 31.77], [5.67, 0.91, 30.96], [5.69, 3.95, 30.89], [-2.62, 5.22, 30.15], [4.96, 2.78, 30.04], [-1.72, 7.07, 48.72], [4.03, 6.69, 48.72], [3.42, 8.36, 47.67], [3.42, 5.4, 47.92], [-0.16, 7.39, 46.95], [2.47, 6.37, 46.95], [0.27, 4.97, 46.21], [2.03, 8.79, 46.21], [1.15, 6.88, 45.38], [-3.38, 6.88, 45.35], [1.99, 4.98, 44.49], [0.31, 8.78, 44.49], [2.58, 7.3, 43.86], [-0.27, 6.46, 43.86], [3.42, 5.4, 42.98], [3.42, 8.36, 42.98], [4.25, 7.3, 42.09], [-1.95, 6.46, 42.1], [0.32, 7.95, 41.46], [1.99, 5.81, 41.47], [-3.38, 6.88, 40.58], [1.15, 6.88, 40.58], [1.99, 7.95, 39.7], [0.32, 5.81, 39.7], [-1.95, 7.3, 39.07], [4.26, 6.46, 39.07], [-1.11, 5.4, 38.19], [3.42, 5.4, 38.19], [-0.28, 7.3, 37.3], [2.58, 6.46, 37.31], [0.32, 4.98, 36.67], [1.99, 8.78, 36.68], [1.15, 6.88, 35.79], [-3.38, 6.88, 35.79], [2.0, 4.97, 34.9], [0.33, 8.8, 34.87], [2.58, 7.3, 34.27], [-0.23, 6.46, 34.2], [3.41, 5.39, 33.43], [3.37, 8.39, 33.39], [4.21, 7.33, 32.48], [-2.0, 6.47, 32.55], [0.18, 7.9, 31.65], [2.0, 5.83, 31.92], [1.14, 3.91, 31.12], [1.25, 6.88, 30.9], [2.18, 8.05, 30.27], [0.61, 5.64, 30.02]], "relaxed_positions_A": [[1.31, 6.17, 7.28], [5.84, 2.75, 7.29], [3.6, 0.01, 7.67], [0.12, 0.01, 8.53], [-0.19, 3.47, 8.55], [4.34, 5.45, 8.54], [5.65, 0.0, 9.7], [2.87, 2.6, 10.13], [-1.65, 6.31, 10.12], [7.5, 2.56, 11.65], [2.97, 6.34, 11.64], [1.02, 0.0, 12.09], [4.53, 0.0, 13.12], [0.0, 5.37, 13.12], [4.53, 3.54, 13.12], [8.04, 0.0, 14.15], [-2.99, 6.3, 14.63], [1.54, 2.6, 14.63], [1.54, 6.3, 16.16], [6.07, 2.6, 16.16], [3.51, 0.0, 16.64], [0.0, 0.0, 17.67], [0.0, 3.54, 17.67], [4.53, 5.37, 17.67], [5.56, 0.0, 18.7], [2.99, 2.6, 19.18], [-1.54, 6.3, 19.18], [7.52, 2.6, 20.71], [2.99, 6.3, 20.71], [1.02, 0.0, 21.19], [4.53, 0.0, 22.22], [0.0, 5.37, 22.22], [4.53, 3.54, 22.22], [8.04, 0.0, 23.25], [-3.01, 6.39, 23.73], [1.53, 2.52, 23.74], [1.66, 6.29, 25.22], [6.23, 2.56, 25.21], [3.48, 0.0, 25.61], [4.44, 8.82, 27.3], [0.19, 3.31, 26.9], [4.68, 5.51, 26.8], [0.89, 8.77, 27.74], [3.37, 2.64, 27.89], [-1.22, 6.02, 27.96], [7.37, 1.13, 48.59], [4.05, 0.75, 48.59], [3.45, 2.43, 47.55], [-1.08, 8.36, 47.79], [-0.13, 1.45, 46.83], [2.5, 0.43, 46.82], [4.84, 7.94, 46.09], [2.06, 2.85, 46.09], [1.18, 0.94, 45.26], [5.71, 0.94, 45.23], [-2.51, 7.94, 44.36], [0.34, 2.85, 44.36], [2.61, 1.36, 43.73], [8.82, 0.52, 43.73], [-1.08, 8.36, 42.85], [3.45, 2.43, 42.85], [4.28, 1.36, 41.97], [7.15, 0.52, 41.97], [0.35, 2.01, 41.34], [-2.52, 8.78, 41.34], [5.71, 0.94, 40.46], [1.18, 0.94, 40.46], [2.02, 2.01, 39.58], [-4.19, 8.78, 39.57], [7.14, 1.36, 38.95], [4.29, 0.52, 38.94], [3.45, 8.36, 38.06], [-1.08, 8.36, 38.06], [-0.25, 1.36, 37.18], [2.61, 0.52, 37.18], [4.88, 7.94, 36.55], [2.01, 2.84, 36.55], [1.18, 0.94, 35.67], [5.71, 0.94, 35.67], [-2.49, 7.94, 34.8], [0.35, 2.85, 34.77], [2.63, 1.36, 34.16], [-0.22, 0.52, 34.13], [-1.07, 8.37, 33.26], [3.45, 2.42, 33.26], [4.27, 1.36, 32.35], [7.04, 0.55, 32.49], [0.19, 1.95, 31.6], [-2.53, 8.83, 31.81], [-3.39, 6.9, 31.0], [1.24, 0.96, 30.8], [2.06, 2.19, 30.11], [-3.83, 8.65, 29.84], [2.84, 4.1, 48.59], [-0.48, 3.72, 48.59], [-1.08, 5.39, 47.55], [-1.08, 2.43, 47.79], [4.4, 4.42, 46.83], [7.03, 3.4, 46.82], [4.84, 2.0, 46.09], [-2.47, 5.82, 46.09], [5.71, 3.91, 45.26], [1.18, 3.91, 45.23], [6.56, 2.01, 44.36], [4.87, 5.81, 44.36], [-1.92, 4.33, 43.73], [4.29, 3.49, 43.73], [-1.08, 2.43, 42.85], [-1.08, 5.4, 42.85], [-0.25, 4.33, 41.97], [2.61, 3.49, 41.97], [4.88, 4.98, 41.34], [6.55, 2.84, 41.34], [1.18, 3.91, 40.46], [5.71, 3.91, 40.46], [6.55, 4.98, 39.58], [4.88, 2.84, 39.57], [2.61, 4.33, 38.95], [-0.25, 3.49, 38.94], [3.45, 2.43, 38.06], [-1.08, 2.43, 38.06], [4.28, 4.33, 37.18], [7.15, 3.49, 37.18], [4.88, 2.01, 36.55], [-2.52, 5.81, 36.55], [5.71, 3.91, 35.67], [1.18, 3.91, 35.67], [6.57, 2.01, 34.81], [4.88, 5.82, 34.78], [-1.92, 4.33, 34.16], [4.32, 3.48, 34.11], [-1.1, 2.42, 33.26], [-1.09, 5.4, 33.28], [-0.27, 4.33, 32.38], [2.54, 3.49, 32.45], [4.76, 4.95, 31.67], [6.6, 2.89, 31.73], [5.71, 0.94, 30.86], [5.75, 3.95, 30.79], [-2.5, 5.2, 30.12], [5.04, 2.78, 29.93], [-1.69, 7.07, 48.59], [4.05, 6.69, 48.59], [3.45, 8.36, 47.55], [3.45, 5.4, 47.79], [-0.13, 7.39, 46.83], [2.5, 6.37, 46.82], [0.3, 4.97, 46.09], [2.06, 8.79, 46.09], [1.18, 6.88, 45.26], [-3.35, 6.88, 45.23], [2.02, 4.98, 44.36], [0.34, 8.78, 44.36], [2.61, 7.3, 43.73], [-0.24, 6.46, 43.73], [3.45, 5.4, 42.85], [3.45, 8.36, 42.85], [4.28, 7.3, 41.97], [-1.92, 6.46, 41.97], [0.35, 7.94, 41.34], [2.01, 5.81, 41.34], [-3.35, 6.88, 40.46], [1.18, 6.88, 40.46], [2.02, 7.95, 39.58], [0.35, 5.81, 39.57], [-1.92, 7.3, 38.95], [4.29, 6.46, 38.94], [-1.08, 5.4, 38.06], [3.45, 5.4, 38.06], [-0.25, 7.3, 37.18], [2.61, 6.46, 37.18], [0.35, 4.98, 36.55], [2.01, 8.78, 36.55], [1.18, 6.88, 35.67], [-3.35, 6.88, 35.67], [2.04, 4.98, 34.81], [0.35, 8.79, 34.78], [2.61, 7.3, 34.18], [-0.21, 6.46, 34.12], [3.44, 5.38, 33.28], [3.41, 8.38, 33.29], [4.25, 7.31, 32.4], [-1.98, 6.48, 32.47], [0.22, 7.91, 31.61], [2.03, 5.83, 31.8], [1.14, 3.94, 30.94], [1.28, 6.91, 30.81], [2.21, 8.09, 30.21], [0.59, 5.7, 29.94]], "largest_force_eV_per_A": 0.053}, "run_times": ["structure search with the learned potential PET-MAD and D3 (189 atoms): 411 s on 16 vCPUs (Intel Xeon).", "r²SCAN+rVV10 potentials and edges of a bulk crystal in our DFT code, 2 runs (12 to 18 atoms): 5 to 13 s each on 16 vCPUs (AMD EPYC).", "HSE06 band edges of a bulk crystal in our DFT code, 2 runs (12 to 18 atoms): 9 to 25 s each on 16 vCPUs (AMD EPYC).", "r²SCAN+rVV10 relaxation of a slab in our DFT code, 3 runs (45 to 189 atoms): 49 to 594 s each on 16 vCPUs (Intel Xeon).", "r²SCAN+rVV10 single point of a slab in our DFT code (189 atoms): 289 s on 60 vCPUs (Intel Xeon).", "r²SCAN+rVV10 single point of a slab in our DFT code, 2 runs (45 to 144 atoms): 84 to 130 s each on 16 vCPUs (Intel Xeon)."]}